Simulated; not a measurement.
{"material": "C2/c LuNbO₄(010) on P6₃mc CdSe(11-20)", "family": "junctions of semiconductors and insulators", "design": {"substrate": "CdSe", "film": "LuNbO4", "fit": 1}, "method": "One abrupt interface between two stoichiometric slabs in vacuum, at 0 K, with the film strained to the substrate. Indices are on the axes of each space group's standard setting. Each crystal was relaxed beforehand in r²SCAN+rVV10 in VASP. The learned potential PET-MAD ranked its faces and endings, and with D3 chose the arrangement, and but for magnetic metals and some other magnets set the film's thinning and inner displacements and each slab's far face, which DFT holds as they are. r²SCAN+rVV10 in our DFT code (PAW, 480 eV, dipole correction) relaxed up to 6 Å on each side of the interface, and the same atoms of each slab alone, for up to three pairs of endings. The values are those of the pair with the highest work of separation less the cost of its two cuts, which is the potential's less what the bare slabs gain in DFT. Band edges are those of the unstrained bulk crystals in HSE06, plus any spin–orbit shift from r²SCAN in VASP, lined up by the atoms' potentials in each slab's middle, and followed to the interface along any field there.", "check_against_measurements": {"summary": "The valence offsets were compared with published measurements on 103 pairs, whatever face was measured, and the conduction offsets on 40, many of them derived from measured gaps. They were 0.91 and 0.93 eV off (root mean square). Half of the valence offsets were within 0.38 eV, but 19 missed by over 1 eV, and the worst by 3.9 eV. Sorted afterwards, those with a face that is said to be made neutral by a partly filled plane, or with a warning of a field, did no better than predicting no change, and those with a gap of over 6 eV were about 1.2 eV off. The work and the dipole are unchecked. About a fifth of the library was added after this comparison: most of its magnets, ordered alloys and semimetals, every crystal of over 24 atoms, and those with Pr, Nd or a noble gas.", "properties": {"valence offset": {"bar": "missed, with a mean error in a change of 0.92 eV, against a bar of 0.35 and 1.76 for predicting no change", "least_change_taken_as_resolved": "0.95 eV"}, "conduction offset": {"bar": "missed, with a mean error in a change of 0.70 eV, against a bar of 0.35 and 1.42 for predicting no change", "least_change_taken_as_resolved": "0.95 eV"}}}, "known_limit": "Where our DFT code holds a lanthanide's 4f shell in the core, it uses pslibrary's PAW files with an added f projector. That projector was set by agreement with VASP, so a repeat in VASP isn't wholly independent.", "warnings": ["The 4f electrons of Lu are held in the core, as for a trivalent atom, by pslibrary's PAW files with an added f projector that was set by agreement with VASP.", "Nothing tests how far the two crystals would react in time, or whether this interface could be grown. Other faces, endings or oxygen contents can give very different values."], "substrate": {"formula": "CdSe", "space_group": "P6_3mc", "lattice_lengths_A": [4.328, 4.328, 7.049], "face": "(11-20)", "cells_in_the_ending": 1, "outer_planes_before_relaxing": "Cd₂Se₂, Cd₂Se₂ at 2.2 Å", "on_the_relaxed_bare_face": "each element's outermost atom lies at a depth of 0.0 Å for Se and 0.7 Å for Cd", "hse06_gap_eV": 1.46, "r2scan_rvv10_gap_without_spin_orbit_coupling_eV": 1.08, "spin_orbit_coupling_included": true, "bare_ionisation_energy_eV": 6.15, "bare_electron_affinity_eV": 4.69}, "film": {"formula": "LuNbO4", "space_group": "C2/c", "lattice_lengths_A": [6.954, 10.71, 5.019], "face": "(010)", "cells_in_the_ending": 1, "outer_planes_before_relaxing": "O₂, LuNb at 1.0 Å, O₂ at 1.9 Å, O₂ at 2.6 Å", "on_the_relaxed_bare_face": "each element's outermost atom lies at a depth of 0.0 Å for O, 1.0 Å for Nb and 1.0 Å for Lu", "note": "The lattice lengths are the unstrained crystal's, and the bare levels the strained film's.", "hse06_gap_eV": 5.2, "r2scan_rvv10_gap_without_spin_orbit_coupling_eV": 4.1, "spin_orbit_coupling_included": true, "bare_ionisation_energy_eV": 8.66, "bare_electron_affinity_eV": 3.46}, "fit": "2 cells of LuNbO₄(010) on 1 of CdSe(11-20), with [100] along [0001], in 52.8 Å² and 140 atoms; the film is strained by +2.6% and −0.3% in the plane and −0.6% along its normal", "values": {"valence_offset_eV": -2.54, "conduction_offset_eV": 1.2, "work_of_separation_J_per_m2": 0.52, "shortest_distance_across_A": 2.38, "interface_dipole_eV": -0.02, "alignment": "straddling (type I), with the lower conduction edge in CdSe and the higher valence edge in CdSe"}, "standard_errors": {}, "definitions": {"valence_offset_eV": "The film's valence edge less the substrate's.", "conduction_offset_eV": "The film's conduction edge less the substrate's.", "work_of_separation_J_per_m2": "The energy to part the interface into two relaxed slabs, with the film still strained.", "shortest_distance_across_A": "The shortest distance between an atom of the substrate and one of the film.", "interface_dipole_eV": "How far joining raises the film's levels against the substrate's, from where a common vacuum level puts them."}, "search": ["the learned potential PET-MAD, with D3's dispersion, relaxed 32 placings, and has a work of separation of 0.56 J/m² for this one", "CdSe ends, before relaxing and in one cell of its face, in Cd₂Se₂, Cd₂Se₂ at 2.2 Å", "LuNbO₄ ends, before relaxing and in one cell of its face, in O₂, LuNb at 1.0 Å, O₂ at 1.9 Å, O₂ at 2.6 Å"], "other_endings": [], "bonding": "shortest distance across 2.38 Å (O–Cd, the film's atom first); contacts within 1.17 times their covalent radii and 0.7 Å of both atoms' shortest: O–Cd 3.8 per nm² at 2.38–2.39 Å, Lu–Se 3.8 per nm² at 2.98 Å", "structure": {"cell_A": [[7.049, 0.0, 0.0], [0.0, 7.497, 0.0], [0.0, 0.0, 57.6]], "symbols": "Cd Cd Se Se Cd Cd Se Se Cd Cd Se Se Cd Cd Se Se Cd Cd Se Se Cd Cd Se Se Cd Cd Se Se Cd Cd Se Se Cd Cd Se Se Cd Cd Se Se Cd Cd Se Se O O Lu Nb O O O O Nb Lu O O O O Lu Nb O O O O Nb Lu O O O O Lu Nb O O O O Nb Lu O O O O Lu Nb O O O O Nb Lu O O O O Lu Nb O O O O Nb Lu O O O O Lu Nb O O O O Nb Lu O O O O Lu Nb O O O O Nb Lu O O O O Lu Nb O O O O Nb Lu O O", "substrate_atoms": 44, "positions_from_the_learned_potential_A": [[6.67, 4.56, 7.34], [3.14, 2.93, 7.34], [4.26, 5.13, 6.64], [0.74, 2.36, 6.64], [7.03, 1.24, 8.88], [3.5, 6.25, 8.88], [4.35, 1.27, 8.98], [0.82, 6.22, 8.98], [7.02, 4.98, 11.16], [3.49, 2.51, 11.16], [4.36, 5.01, 11.09], [0.84, 2.48, 11.09], [7.05, 1.25, 13.28], [3.52, 6.25, 13.28], [4.39, 1.25, 13.28], [0.87, 6.25, 13.28], [7.05, 5.0, 15.44], [3.52, 2.5, 15.44], [4.39, 5.0, 15.44], [0.87, 2.5, 15.44], [7.05, 1.25, 17.61], [3.52, 6.25, 17.61], [4.39, 1.25, 17.61], [0.87, 6.25, 17.61], [7.05, 5.0, 19.77], [3.52, 2.5, 19.77], [4.39, 5.0, 19.77], [0.87, 2.5, 19.77], [7.05, 1.25, 21.94], [3.52, 6.25, 21.94], [4.39, 1.25, 21.94], [0.87, 6.25, 21.94], [7.04, 5.02, 24.1], [3.51, 2.48, 24.1], [4.39, 4.97, 24.08], [0.86, 2.53, 24.08], [7.02, 1.32, 26.26], [3.5, 6.19, 26.25], [4.39, 1.18, 26.23], [0.87, 6.33, 26.22], [6.92, 4.91, 28.15], [3.39, 2.61, 28.15], [4.36, 4.98, 28.38], [0.83, 2.53, 28.38], [1.19, 0.02, 50.96], [4.25, 7.44, 50.96], [6.24, 7.48, 49.96], [2.72, 7.48, 49.95], [6.15, 1.98, 49.11], [2.81, 1.73, 49.1], [4.65, 7.34, 48.3], [0.79, 0.12, 48.3], [4.49, 5.6, 47.5], [4.49, 1.86, 47.32], [2.45, 1.53, 46.43], [6.52, 2.18, 46.43], [4.79, 0.29, 45.61], [4.19, 3.43, 45.61], [2.73, 7.48, 44.69], [6.25, 7.48, 44.5], [6.1, 5.75, 43.66], [6.4, 1.7, 43.66], [4.64, 3.58, 42.99], [4.34, 0.13, 43.0], [4.49, 1.85, 42.15], [4.49, 5.6, 41.96], [5.95, 1.55, 41.05], [6.55, 5.91, 41.05], [1.26, 0.29, 40.28], [4.19, 7.18, 40.28], [6.25, 7.48, 39.37], [2.72, 7.48, 39.18], [6.1, 2.01, 38.33], [2.88, 1.7, 38.34], [4.64, 7.33, 37.67], [0.81, 0.13, 37.67], [4.49, 5.6, 36.83], [4.49, 1.85, 36.64], [2.43, 1.55, 35.72], [6.55, 2.16, 35.73], [4.77, 0.3, 34.92], [4.21, 3.41, 34.89], [6.25, 3.73, 34.02], [6.25, 7.47, 33.84], [6.15, 5.74, 33.0], [6.35, 1.72, 33.03], [4.59, 3.63, 32.21], [4.39, 0.04, 32.29], [4.51, 1.82, 31.51], [4.49, 5.6, 31.28], [5.94, 1.65, 30.44], [6.59, 5.69, 30.36], [4.71, 3.77, 50.96], [0.72, 3.7, 50.96], [2.72, 3.73, 49.96], [6.24, 3.73, 49.95], [2.63, 5.73, 49.11], [6.33, 5.48, 49.1], [1.12, 3.59, 48.3], [4.32, 3.87, 48.3], [0.96, 1.85, 47.5], [0.96, 5.6, 47.32], [5.97, 5.28, 46.43], [3.0, 5.93, 46.43], [1.26, 4.03, 45.61], [0.66, 7.18, 45.61], [6.25, 3.73, 44.69], [2.72, 3.73, 44.5], [2.57, 2.01, 43.66], [2.88, 5.45, 43.66], [1.12, 7.33, 42.99], [0.81, 3.88, 43.0], [0.96, 5.6, 42.15], [0.96, 1.85, 41.96], [2.43, 5.3, 41.05], [3.03, 2.16, 41.05], [4.79, 4.03, 40.28], [0.66, 3.43, 40.28], [2.73, 3.73, 39.37], [6.25, 3.73, 39.18], [2.57, 5.75, 38.33], [6.4, 5.45, 38.34], [1.12, 3.58, 37.67], [4.34, 3.88, 37.67], [0.96, 1.85, 36.83], [0.96, 5.6, 36.64], [5.95, 5.3, 35.72], [3.03, 5.91, 35.73], [1.24, 4.05, 34.9], [0.68, 7.15, 34.92], [2.73, 7.48, 34.03], [2.72, 3.72, 33.82], [2.62, 1.99, 32.99], [2.84, 5.45, 33.02], [1.05, 7.41, 32.29], [0.89, 3.81, 32.22], [0.98, 5.63, 31.52], [0.96, 1.85, 31.29], [2.42, 5.71, 30.44], [3.06, 1.83, 30.36]], "relaxed_positions_A": [[6.67, 4.56, 7.34], [3.14, 2.93, 7.34], [4.26, 5.13, 6.64], [0.74, 2.36, 6.64], [7.03, 1.24, 8.88], [3.5, 6.25, 8.88], [4.35, 1.27, 8.98], [0.82, 6.22, 8.98], [7.02, 4.98, 11.16], [3.49, 2.51, 11.16], [4.36, 5.01, 11.09], [0.84, 2.48, 11.09], [7.05, 1.25, 13.28], [3.52, 6.25, 13.28], [4.39, 1.25, 13.28], [0.87, 6.25, 13.28], [7.05, 5.0, 15.44], [3.52, 2.5, 15.44], [4.39, 5.0, 15.44], [0.87, 2.5, 15.44], [7.05, 1.25, 17.61], [3.52, 6.25, 17.61], [4.39, 1.25, 17.61], [0.87, 6.25, 17.61], [7.05, 5.0, 19.77], [3.52, 2.5, 19.77], [4.39, 5.0, 19.77], [0.87, 2.5, 19.77], [7.05, 1.25, 21.94], [3.52, 6.25, 21.94], [4.39, 1.25, 21.94], [0.87, 6.25, 21.94], [7.04, 5.02, 24.1], [3.52, 2.48, 24.1], [4.39, 4.98, 24.08], [0.87, 2.53, 24.09], [7.02, 1.34, 26.27], [3.51, 6.19, 26.26], [4.4, 1.18, 26.23], [0.88, 6.35, 26.21], [6.92, 4.94, 28.14], [3.37, 2.61, 28.14], [4.37, 4.97, 28.39], [0.82, 2.56, 28.41], [1.18, 0.01, 50.9], [4.24, 7.44, 50.91], [6.23, 7.47, 49.91], [2.71, 7.47, 49.9], [6.15, 1.98, 49.06], [2.8, 1.72, 49.05], [4.64, 7.33, 48.25], [0.79, 0.12, 48.25], [4.48, 5.59, 47.45], [4.48, 1.85, 47.27], [2.44, 1.52, 46.38], [6.52, 2.17, 46.38], [4.78, 0.28, 45.55], [4.18, 3.42, 45.55], [2.72, 7.47, 44.64], [6.24, 7.47, 44.45], [6.09, 5.75, 43.6], [6.4, 1.69, 43.61], [4.63, 3.57, 42.94], [4.33, 0.12, 42.94], [4.48, 1.85, 42.1], [4.48, 5.59, 41.91], [5.95, 1.55, 40.99], [6.54, 5.9, 41.0], [1.26, 0.28, 40.23], [4.18, 7.17, 40.23], [6.24, 7.47, 39.31], [2.72, 7.47, 39.13], [6.09, 2.0, 38.28], [2.87, 1.69, 38.29], [4.63, 7.32, 37.62], [0.81, 0.12, 37.62], [4.48, 5.59, 36.78], [4.48, 1.85, 36.59], [2.42, 1.55, 35.67], [6.54, 2.15, 35.67], [4.75, 0.29, 34.91], [4.22, 3.4, 34.89], [6.24, 3.72, 33.98], [6.25, 7.47, 33.84], [6.13, 5.74, 33.0], [6.36, 1.7, 33.03], [4.62, 3.63, 32.21], [4.36, 0.04, 32.29], [4.51, 1.81, 31.5], [4.48, 5.59, 31.31], [5.96, 1.61, 30.46], [6.56, 5.72, 30.37], [4.71, 3.76, 50.9], [0.72, 3.69, 50.91], [2.71, 3.72, 49.91], [6.24, 3.72, 49.9], [2.62, 5.72, 49.06], [6.33, 5.47, 49.05], [1.12, 3.58, 48.25], [4.31, 3.86, 48.25], [0.96, 1.85, 47.45], [0.96, 5.6, 47.27], [5.97, 5.27, 46.38], [2.99, 5.92, 46.38], [1.26, 4.03, 45.55], [0.66, 7.17, 45.55], [6.24, 3.72, 44.64], [2.72, 3.72, 44.45], [2.57, 2.0, 43.6], [2.87, 5.44, 43.61], [1.11, 7.32, 42.94], [0.81, 3.87, 42.94], [0.96, 5.59, 42.1], [0.96, 1.85, 41.91], [2.42, 5.29, 40.99], [3.02, 2.15, 41.0], [4.78, 4.03, 40.23], [0.66, 3.42, 40.23], [2.72, 3.72, 39.31], [6.24, 3.72, 39.13], [2.57, 5.75, 38.28], [6.4, 5.44, 38.29], [1.11, 3.57, 37.62], [4.33, 3.87, 37.62], [0.96, 1.85, 36.78], [0.96, 5.59, 36.59], [5.95, 5.29, 35.67], [3.02, 5.9, 35.67], [1.22, 4.04, 34.89], [0.69, 7.14, 34.91], [2.72, 7.47, 33.99], [2.72, 3.71, 33.83], [2.6, 1.99, 32.99], [2.85, 5.44, 33.02], [1.06, 7.4, 32.29], [0.84, 3.81, 32.22], [0.97, 5.62, 31.51], [0.96, 1.85, 31.31], [2.42, 5.67, 30.46], [3.04, 1.82, 30.37]], "largest_force_eV_per_A": 0.049}, "run_times": ["structure search with the learned potential PET-MAD and D3 (140 atoms): 225 s on 16 vCPUs (AMD EPYC).", "r²SCAN+rVV10 potentials and edges of a bulk crystal in our DFT code (4 atoms): 6 s on 16 vCPUs (AMD EPYC).", "HSE06 band edges of a bulk crystal in our DFT code (4 atoms): 26 s on 16 vCPUs (Intel Xeon).", "r²SCAN+rVV10 potentials and edges of a bulk crystal in our DFT code (12 atoms): 8 s on 16 vCPUs (AMD EPYC).", "HSE06 band edges of a bulk crystal in our DFT code (12 atoms): 42 s on 16 vCPUs (AMD EPYC).", "r²SCAN+rVV10 relaxation of a slab in our DFT code, 2 runs (96 to 140 atoms): 193 to 910 s each on 16 vCPUs (AMD EPYC).", "r²SCAN+rVV10 single point of a slab in our DFT code, 2 runs (96 to 140 atoms): 295 to 752 s each on 16 vCPUs (AMD EPYC, Intel Xeon).", "r²SCAN+rVV10 relaxation of a slab in our DFT code (44 atoms): 48 s on 16 vCPUs (AMD EPYC).", "r²SCAN+rVV10 single point of a slab in our DFT code (44 atoms): 49 s on 16 vCPUs (AMD EPYC)."]}